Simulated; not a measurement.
{"material": "Fm-3m PbS(110) on P4₂/nmc HfO₂(100)", "family": "junctions of semiconductors and insulators", "design": {"substrate": "HfO2 P4_2/nmc", "film": "PbS", "fit": 1}, "method": "One abrupt interface between two stoichiometric slabs in vacuum, at 0 K, with the film strained to the substrate. Indices are on the axes of each space group's standard setting. Each crystal was relaxed beforehand in r²SCAN+rVV10 in VASP. The learned potential PET-MAD ranked its faces and endings, and with D3 chose the arrangement, and but for magnetic metals and some other magnets set the film's thinning and inner displacements and each slab's far face, which DFT holds as they are. r²SCAN+rVV10 in our DFT code (PAW, 480 eV, dipole correction) relaxed up to 6 Å on each side of the interface, and the same atoms of each slab alone, for up to three pairs of endings. The values are those of the pair with the highest work of separation less the cost of its two cuts, which is the potential's less what the bare slabs gain in DFT. Band edges are those of the unstrained bulk crystals in HSE06, plus any spin–orbit shift, lined up by the atoms' potentials in each slab's middle, and followed to the interface along any field there. The spin–orbit shifts of PbS are HSE06's own, on that build. They're how far the whole zone's edges move, against the mean potential, when the coupling is turned on. The spin–orbit shifts of HfO₂ are from r²SCAN in VASP.", "check_against_measurements": {"summary": "The valence offsets were compared with published measurements on 103 pairs, whatever face was measured, and the conduction offsets on 40, many of them derived from measured gaps. They were 0.91 and 0.93 eV off (root mean square). Half of the valence offsets were within 0.38 eV, but 19 missed by over 1 eV, and the worst by 3.9 eV. Sorted afterwards, those with a face that is said to be made neutral by a partly filled plane, or with a warning of a field, did no better than predicting no change, and those with a gap of over 6 eV were about 1.2 eV off. The work and the dipole are unchecked. About a fifth of the library was added after this comparison: most of its magnets, ordered alloys and semimetals, every crystal of over 24 atoms, and those with Pr, Nd or a noble gas.", "properties": {"valence offset": {"bar": "missed, with a mean error in a change of 0.92 eV, against a bar of 0.35 and 1.76 for predicting no change", "least_change_taken_as_resolved": "0.95 eV"}, "conduction offset": {"bar": "missed, with a mean error in a change of 0.70 eV, against a bar of 0.35 and 1.42 for predicting no change", "least_change_taken_as_resolved": "0.95 eV"}}}, "known_limit": "Our DFT code often warns that a k-mesh, which is shifted off Γ, lacks the crystal's symmetry. For 107 bulk crystals with that warning, the HSE06 gaps were within 0.1 eV of VASP's. Its effect on the slabs is untested.", "warnings": ["Nothing tests how far the two crystals would react in time, or whether this interface could be grown. Other faces, endings or oxygen contents can give very different values."], "caution": "Some of these results are doubtful; see the notes after them.", "substrate": {"formula": "HfO2", "space_group": "P4_2/nmc", "lattice_lengths_A": [3.564, 3.564, 5.152], "face": "(100)", "cells_in_the_ending": 1, "outer_planes_before_relaxing": "HfO₂, HfO₂ at 1.8 Å", "on_the_relaxed_bare_face": "each element's outermost atom lies at a depth of 0.0 Å for O and 0.3 Å for Hf", "hse06_gap_eV": 6.3, "r2scan_rvv10_gap_without_spin_orbit_coupling_eV": 5.16, "spin_orbit_coupling_included": true, "bare_ionisation_energy_eV": 7.19, "bare_electron_affinity_eV": 0.88}, "film": {"formula": "PbS", "space_group": "Fm-3m", "lattice_lengths_A": [5.944, 5.944, 5.944], "face": "(110)", "cells_in_the_ending": 1, "outer_planes_before_relaxing": "PbS, PbS at 2.1 Å", "on_the_relaxed_bare_face": "each element's outermost atom lies at a depth of 0.0 Å for Pb and 0.1 Å for S", "note": "The lattice lengths are the unstrained crystal's, and the bare levels the strained film's.", "hse06_gap_eV": 0.3, "r2scan_rvv10_gap_without_spin_orbit_coupling_eV": 0.59, "spin_orbit_coupling_included": true, "bare_ionisation_energy_eV": 4.54, "bare_electron_affinity_eV": 4.23}, "fit": "3 cells of PbS(110) on 4 of HfO₂(100), with [1-1-2] along [010], in 73.5 Å² and 198 atoms; the film is strained by +0.1% and −2.1% in the plane and +0.8% along its normal", "values": {"valence_offset_eV": 2.73, "conduction_offset_eV": -3.28, "work_of_separation_J_per_m2": 0.76, "shortest_distance_across_A": 2.34, "interface_dipole_eV": 0.08, "alignment": "straddling (type I), with the lower conduction edge in PbS and the higher valence edge in PbS"}, "standard_errors": {}, "definitions": {"valence_offset_eV": "The film's valence edge less the substrate's.", "conduction_offset_eV": "The film's conduction edge less the substrate's.", "work_of_separation_J_per_m2": "The energy to part the interface into two relaxed slabs, with the film still strained.", "shortest_distance_across_A": "The shortest distance between an atom of the substrate and one of the film.", "interface_dipole_eV": "How far joining raises the film's levels against the substrate's, from where a common vacuum level puts them."}, "search": ["the learned potential PET-MAD, with D3's dispersion, relaxed 32 placings, and has a work of separation of 0.77 J/m² for this one", "HfO₂ ends, before relaxing and in one cell of its face, in HfO₂, HfO₂ at 1.8 Å", "PbS ends, before relaxing and in one cell of its face, in PbS, PbS at 2.1 Å"], "other_endings": [], "bonding": "shortest distance across 2.34 Å (Pb–O, the film's atom first); contacts within 1.17 times their covalent radii and 0.7 Å of both atoms' shortest: Pb–O 2.7 per nm² at 2.34–2.46 Å, S–Hf 2.7 per nm² at 2.69–2.71 Å, Pb–Hf 2.7 per nm² at 3.23–3.26 Å", "structure": {"cell_A": [[7.128, 0.0, 0.0], [0.0, 10.305, 0.0], [0.0, 0.0, 56.0]], "symbols": "Hf O O Hf O O Hf O O Hf O O Hf O O Hf O O Hf O O Hf O O Hf O O Hf O O Hf O O Hf O O Hf O O Hf O O Hf O O Hf O O Hf O O Hf O O Hf O O Hf O O Hf O O Hf O O Hf O O Hf O O Hf O O Hf O O Hf O O Hf O O Hf O O Hf O O Hf O O Hf O O Hf O O Hf O O Hf O O Hf O O Hf O O Hf O O Hf O O Hf O O Hf O O Hf O O Hf O O Hf O O Pb S Pb S Pb S Pb S Pb S Pb S Pb S Pb S Pb S Pb S Pb S Pb S Pb S Pb S Pb S Pb S Pb S Pb S Pb S Pb S Pb S Pb S Pb S Pb S Pb S Pb S Pb S Pb S Pb S Pb S Pb S Pb S Pb S", "substrate_atoms": 132, "positions_from_the_learned_potential_A": [[7.13, 2.05, 7.5], [1.78, 0.91, 7.16], [1.78, 3.34, 7.22], [1.78, 9.83, 8.76], [0.0, 0.69, 9.01], [7.13, 3.31, 9.05], [0.0, 2.52, 10.99], [1.78, 1.57, 10.98], [1.78, 4.14, 10.82], [1.78, 0.0, 12.66], [0.0, 1.04, 12.66], [0.0, 3.61, 12.66], [0.0, 2.58, 14.44], [1.78, 1.54, 14.44], [1.78, 4.11, 14.44], [1.78, 0.0, 16.22], [0.0, 1.04, 16.22], [0.0, 3.61, 16.22], [0.0, 2.58, 18.01], [1.78, 1.54, 18.01], [1.78, 4.11, 18.01], [1.78, 0.0, 19.79], [0.0, 1.04, 19.79], [0.0, 3.61, 19.79], [0.0, 2.49, 21.45], [1.8, 1.56, 21.52], [1.85, 4.16, 21.61], [1.81, 10.0, 23.6], [7.12, 0.81, 23.35], [0.08, 3.44, 23.27], [7.12, 2.22, 24.86], [1.8, 1.17, 25.16], [1.49, 3.65, 25.37], [7.13, 7.2, 7.5], [1.78, 6.06, 7.16], [1.78, 8.49, 7.22], [1.78, 4.68, 8.76], [0.0, 5.85, 9.01], [7.13, 8.47, 9.05], [0.0, 7.67, 10.99], [1.78, 6.72, 10.98], [1.78, 9.29, 10.82], [1.78, 5.15, 12.66], [0.0, 6.19, 12.66], [0.0, 8.77, 12.66], [0.0, 7.73, 14.44], [1.78, 6.69, 14.44], [1.78, 9.27, 14.44], [1.78, 5.15, 16.22], [0.0, 6.19, 16.22], [0.0, 8.77, 16.22], [0.0, 7.73, 18.01], [1.78, 6.69, 18.01], [1.78, 9.27, 18.01], [1.78, 5.15, 19.79], [0.0, 6.19, 19.79], [0.0, 8.77, 19.79], [7.12, 7.72, 21.5], [1.76, 6.73, 21.49], [1.75, 9.3, 21.62], [1.77, 4.8, 23.62], [0.04, 5.96, 23.56], [7.08, 8.56, 23.42], [7.1, 7.36, 25.09], [1.91, 6.19, 25.39], [1.8, 8.65, 25.12], [3.56, 2.05, 7.5], [5.35, 0.91, 7.16], [5.35, 3.34, 7.22], [5.35, 9.83, 8.76], [3.57, 0.69, 9.01], [3.56, 3.31, 9.05], [3.57, 2.52, 10.99], [5.35, 1.57, 10.98], [5.34, 4.14, 10.82], [5.35, 0.0, 12.66], [3.56, 1.04, 12.66], [3.56, 3.61, 12.66], [3.56, 2.58, 14.44], [5.35, 1.54, 14.44], [5.35, 4.11, 14.44], [5.35, 0.0, 16.22], [3.56, 1.04, 16.22], [3.56, 3.61, 16.22], [3.56, 2.58, 18.01], [5.35, 1.54, 18.01], [5.35, 4.11, 18.01], [5.35, 0.0, 19.79], [3.56, 1.04, 19.79], [3.56, 3.61, 19.79], [3.56, 2.56, 21.52], [5.34, 1.57, 21.49], [5.27, 4.13, 21.63], [5.37, 9.94, 23.61], [3.63, 0.8, 23.47], [3.45, 3.4, 23.5], [3.7, 2.15, 25.09], [5.42, 1.03, 25.28], [5.43, 3.5, 25.06], [3.56, 7.2, 7.5], [5.35, 6.06, 7.16], [5.35, 8.49, 7.22], [5.35, 4.68, 8.76], [3.57, 5.85, 9.01], [3.56, 8.47, 9.05], [3.57, 7.67, 10.99], [5.35, 6.72, 10.98], [5.34, 9.29, 10.82], [5.35, 5.15, 12.66], [3.56, 6.19, 12.66], [3.56, 8.77, 12.66], [3.56, 7.73, 14.44], [5.35, 6.69, 14.44], [5.35, 9.27, 14.44], [5.35, 5.15, 16.22], [3.56, 6.19, 16.22], [3.56, 8.77, 16.22], [3.56, 7.73, 18.01], [5.35, 6.69, 18.01], [5.35, 9.27, 18.01], [5.35, 5.15, 19.79], [3.56, 6.19, 19.79], [3.56, 8.77, 19.79], [3.56, 7.66, 21.47], [5.36, 6.69, 21.57], [5.38, 9.29, 21.6], [5.34, 4.86, 23.57], [3.51, 5.98, 23.34], [3.61, 8.6, 23.31], [3.56, 7.36, 24.87], [5.25, 6.23, 25.18], [5.31, 8.68, 25.26], [6.55, 1.52, 48.84], [1.99, 9.93, 48.76], [3.1, 1.41, 46.9], [0.74, 3.13, 46.98], [6.65, 1.43, 44.59], [1.97, 9.95, 44.56], [3.11, 1.41, 42.56], [0.74, 3.12, 42.56], [6.68, 1.41, 40.44], [1.93, 9.99, 40.44], [3.11, 1.41, 38.32], [0.74, 3.12, 38.32], [6.68, 1.41, 36.2], [1.93, 9.99, 36.2], [3.11, 1.41, 34.08], [0.74, 3.12, 34.08], [6.7, 1.45, 32.05], [1.92, 10.0, 32.14], [3.07, 1.44, 29.8], [0.64, 3.05, 29.82], [6.87, 1.25, 27.93], [1.92, 10.0, 28.07], [1.79, 4.95, 48.84], [4.37, 3.06, 48.76], [5.47, 4.85, 46.9], [3.12, 6.57, 46.98], [1.9, 4.87, 44.59], [4.35, 3.08, 44.56], [5.49, 4.84, 42.56], [3.11, 6.56, 42.56], [1.93, 4.84, 40.44], [4.3, 3.12, 40.44], [5.49, 4.84, 38.32], [3.11, 6.56, 38.32], [1.93, 4.84, 36.2], [4.3, 3.12, 36.2], [5.49, 4.84, 34.08], [3.11, 6.56, 34.08], [1.93, 4.85, 31.93], [4.36, 3.24, 31.98], [5.45, 4.81, 29.69], [3.2, 6.6, 29.82], [1.84, 4.78, 27.35], [3.98, 2.93, 27.66], [4.17, 8.39, 48.84], [6.75, 6.49, 48.76], [0.72, 8.28, 46.9], [5.5, 10.0, 46.98], [4.27, 8.3, 44.59], [6.72, 6.52, 44.56], [0.74, 8.27, 42.56], [5.49, 9.99, 42.56], [4.3, 8.27, 40.44], [6.68, 6.56, 40.44], [0.74, 8.27, 38.32], [5.49, 9.99, 38.32], [4.3, 8.27, 36.2], [6.68, 6.56, 36.2], [0.74, 8.27, 34.08], [5.49, 9.99, 34.08], [4.3, 8.2, 32.03], [6.6, 6.44, 31.97], [0.85, 8.26, 29.86], [5.5, 10.0, 29.66], [4.41, 8.29, 27.88], [6.79, 6.87, 27.75]], "relaxed_positions_A": [[7.13, 2.05, 7.5], [1.78, 0.91, 7.16], [1.78, 3.34, 7.22], [1.78, 9.83, 8.76], [0.0, 0.69, 9.01], [7.13, 3.31, 9.05], [0.0, 2.52, 10.99], [1.78, 1.57, 10.98], [1.78, 4.14, 10.82], [1.78, 0.0, 12.66], [0.0, 1.04, 12.66], [0.0, 3.61, 12.66], [0.0, 2.58, 14.44], [1.78, 1.54, 14.44], [1.78, 4.11, 14.44], [1.78, 0.0, 16.22], [0.0, 1.04, 16.22], [0.0, 3.61, 16.22], [0.0, 2.58, 18.01], [1.78, 1.54, 18.01], [1.78, 4.11, 18.01], [1.78, 0.0, 19.79], [0.0, 1.04, 19.79], [0.0, 3.61, 19.79], [0.0, 2.49, 21.46], [1.8, 1.56, 21.5], [1.85, 4.16, 21.61], [1.81, 10.0, 23.6], [7.12, 0.82, 23.33], [0.08, 3.45, 23.27], [7.13, 2.21, 24.85], [1.81, 1.16, 25.14], [1.5, 3.63, 25.37], [7.13, 7.2, 7.5], [1.78, 6.06, 7.16], [1.78, 8.49, 7.22], [1.78, 4.68, 8.76], [0.0, 5.85, 9.01], [7.13, 8.47, 9.05], [0.0, 7.67, 10.99], [1.78, 6.72, 10.98], [1.78, 9.29, 10.82], [1.78, 5.15, 12.66], [0.0, 6.19, 12.66], [0.0, 8.77, 12.66], [0.0, 7.73, 14.44], [1.78, 6.69, 14.44], [1.78, 9.27, 14.44], [1.78, 5.15, 16.22], [0.0, 6.19, 16.22], [0.0, 8.77, 16.22], [0.0, 7.73, 18.01], [1.78, 6.69, 18.01], [1.78, 9.27, 18.01], [1.78, 5.15, 19.79], [0.0, 6.19, 19.79], [0.0, 8.77, 19.79], [7.12, 7.73, 21.51], [1.76, 6.74, 21.48], [1.76, 9.3, 21.62], [1.77, 4.79, 23.63], [0.04, 5.97, 23.55], [7.08, 8.57, 23.42], [7.1, 7.36, 25.09], [1.91, 6.18, 25.37], [1.8, 8.64, 25.11], [3.56, 2.05, 7.5], [5.35, 0.91, 7.16], [5.35, 3.34, 7.22], [5.35, 9.83, 8.76], [3.57, 0.69, 9.01], [3.56, 3.31, 9.05], [3.57, 2.52, 10.99], [5.35, 1.57, 10.98], [5.34, 4.14, 10.82], [5.35, 0.0, 12.66], [3.56, 1.04, 12.66], [3.56, 3.61, 12.66], [3.56, 2.58, 14.44], [5.35, 1.54, 14.44], [5.35, 4.11, 14.44], [5.35, 0.0, 16.22], [3.56, 1.04, 16.22], [3.56, 3.61, 16.22], [3.56, 2.58, 18.01], [5.35, 1.54, 18.01], [5.35, 4.11, 18.01], [5.35, 0.0, 19.79], [3.56, 1.04, 19.79], [3.56, 3.61, 19.79], [3.56, 2.56, 21.53], [5.34, 1.58, 21.47], [5.27, 4.13, 21.62], [5.37, 9.93, 23.61], [3.63, 0.8, 23.44], [3.45, 3.41, 23.51], [3.69, 2.14, 25.09], [5.41, 1.02, 25.27], [5.43, 3.49, 25.04], [3.56, 7.2, 7.5], [5.35, 6.06, 7.16], [5.35, 8.49, 7.22], [5.35, 4.68, 8.76], [3.57, 5.85, 9.01], [3.56, 8.47, 9.05], [3.57, 7.67, 10.99], [5.35, 6.72, 10.98], [5.34, 9.29, 10.82], [5.35, 5.15, 12.66], [3.56, 6.19, 12.66], [3.56, 8.77, 12.66], [3.56, 7.73, 14.44], [5.35, 6.69, 14.44], [5.35, 9.27, 14.44], [5.35, 5.15, 16.22], [3.56, 6.19, 16.22], [3.56, 8.77, 16.22], [3.56, 7.73, 18.01], [5.35, 6.69, 18.01], [5.35, 9.27, 18.01], [5.35, 5.15, 19.79], [3.56, 6.19, 19.79], [3.56, 8.77, 19.79], [3.56, 7.66, 21.47], [5.36, 6.7, 21.55], [5.38, 9.29, 21.59], [5.35, 4.86, 23.57], [3.5, 5.99, 23.32], [3.61, 8.6, 23.32], [3.56, 7.35, 24.87], [5.25, 6.22, 25.16], [5.33, 8.67, 25.26], [6.54, 1.52, 48.83], [1.98, 9.93, 48.74], [3.09, 1.41, 46.88], [0.74, 3.13, 46.96], [6.64, 1.43, 44.57], [1.96, 9.96, 44.54], [3.1, 1.41, 42.54], [0.73, 3.13, 42.54], [6.67, 1.41, 40.42], [1.92, 10.0, 40.42], [3.1, 1.41, 38.3], [0.73, 3.13, 38.3], [6.67, 1.41, 36.18], [1.92, 10.0, 36.18], [3.1, 1.41, 34.06], [0.73, 3.13, 34.06], [6.7, 1.44, 32.05], [1.91, 10.01, 32.11], [3.1, 1.43, 29.79], [0.65, 3.06, 29.82], [6.89, 1.26, 27.93], [1.92, 9.99, 28.06], [1.79, 4.96, 48.83], [4.36, 3.06, 48.74], [5.47, 4.85, 46.88], [3.11, 6.57, 46.96], [1.89, 4.87, 44.57], [4.34, 3.09, 44.54], [5.48, 4.84, 42.54], [3.1, 6.56, 42.54], [1.92, 4.84, 40.42], [4.29, 3.13, 40.42], [5.48, 4.84, 38.3], [3.1, 6.56, 38.3], [1.92, 4.84, 36.18], [4.29, 3.13, 36.18], [5.48, 4.84, 34.06], [3.1, 6.56, 34.06], [1.94, 4.84, 31.94], [4.34, 3.24, 31.98], [5.46, 4.8, 29.7], [3.21, 6.59, 29.81], [1.85, 4.77, 27.39], [4.0, 2.93, 27.64], [4.16, 8.39, 48.83], [6.74, 6.5, 48.74], [0.71, 8.28, 46.88], [5.49, 10.0, 46.96], [4.27, 8.3, 44.57], [6.71, 6.52, 44.54], [0.73, 8.28, 42.54], [5.48, 10.0, 42.54], [4.29, 8.28, 40.42], [6.67, 6.56, 40.42], [0.73, 8.28, 38.3], [5.48, 10.0, 38.3], [4.29, 8.28, 36.18], [6.67, 6.56, 36.18], [0.73, 8.28, 34.06], [5.48, 10.0, 34.06], [4.3, 8.21, 32.03], [6.59, 6.45, 31.96], [0.85, 8.24, 29.85], [5.51, 10.0, 29.63], [4.41, 8.28, 27.87], [6.79, 6.86, 27.73]], "largest_force_eV_per_A": 0.036}, "notes_on_the_results": {"warnings": ["Spin–orbit coupling may close or invert PbS's gap, so its edges may be out by a few tenths of an eV.", "The comparison with measurements had no search of the whole zone, and took every spin–orbit shift from r²SCAN, so it doesn't test how the edges of PbS are found here."]}, "run_times": ["structure search with the learned potential PET-MAD and D3 (198 atoms): 384 s on 16 vCPUs (AMD EPYC).", "r²SCAN+rVV10 potentials and edges of a bulk crystal in our DFT code, 2 runs (2 to 6 atoms): 4 to 5 s each on 16 vCPUs (AMD EPYC).", "HSE06 band edges of a bulk crystal in our DFT code, 2 runs (2 to 6 atoms): 7 to 8 s each on 16 vCPUs (AMD EPYC).", "r²SCAN+rVV10 relaxation of a slab in our DFT code, 3 runs (66 to 198 atoms): 76 to 682 s each on 16 vCPUs (AMD EPYC, Intel Xeon).", "r²SCAN+rVV10 single point of a slab in our DFT code, 3 runs (66 to 198 atoms): 43 to 547 s each on 16 vCPUs (AMD EPYC, Intel Xeon).", "HSE06 band edges of HfO₂, at listed points and over the zone, in our DFT code (6 atoms): 7 s on 16 vCPUs (AMD EPYC).", "HSE06 band edges of PbS, at listed points and over the zone, in our DFT code (2 atoms): 9 s on 16 vCPUs (AMD EPYC).", "HSE06 band edges of PbS over the zone, without and with spin–orbit coupling, each started from r²SCAN, in our DFT code (2 atoms): 54 s on 16 vCPUs (Intel Xeon)."]}